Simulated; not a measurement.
{"series": "Ordered monolayers: R–NH₂ → RNH₂*; bare Ru(10-10); 4.36 molecules per nm²", "what_changes": "the tail", "about": "These values are gathered from the members' own records, and the series may have further members that aren't given here. A pair of members is compared in the methods that have both. The methods disagree on it if two put it in opposite orders, each by more than any stated margin, and it's otherwise too close to tell if one is within that margin. Signs are counted likewise. A percentage is null where the mean size is within the margin. Agreement between methods doesn't show that they're right.", "quantities": [{"quantity": "the energy of the equation, per molecule, in eV", "methods_and_checks": ["Plane-wave PAW DFT in VASP 6.6.1, at 0 K with no vibrations. rev-vdW-DF2 relaxed the structures, and r²SCAN+rVV10, optB88-vdW and BEEF-vdW are single points on those. These calculations missed our marks against measured monolayers, as their changes of work function are off by 69 to 87%, mostly too negative, and their energies are unchecked. A second, harder search of 55 random layers found a packing over 0.1 eV lower for 3 of them, by up to 0.3 eV (16%). It moved their changes of work function, which depend strongly on the packing, by about 0.14 eV (12%) on average, and by up to 1.6 eV."], "members": [{"member": "R = butyl", "rev-vdW-DF2": -1.51, "r²SCAN+rVV10": -1.64, "optB88-vdW": -1.62, "BEEF-vdW": -1.01}, {"member": "R = phenyl", "note": "Not every molecule has a bond to the face, going by distances. A ring has leant over, and binds the metal through its own carbons, so its values are unlike an upright layer's, which in BEEF-vdW is often the lower.", "rev-vdW-DF2": -1.77, "r²SCAN+rVV10": -1.97, "optB88-vdW": -1.71, "BEEF-vdW": -0.97}, {"member": "R = dodecyl", "rev-vdW-DF2": -2.19, "r²SCAN+rVV10": -2.32, "optB88-vdW": -2.58, "BEEF-vdW": -1.65}, {"member": "R = octadecyl", "rev-vdW-DF2": -2.74, "r²SCAN+rVV10": -2.89, "optB88-vdW": -3.35, "BEEF-vdW": -1.99}], "agreement": {"margin": 0.1, "all methods": {"on_each_member's_sign": {"agree": 4, "disagree": 0}, "on_each_pair's_order": {"agree": 5, "disagree": 0, "too_close_to_tell": 1}}, "r²SCAN+rVV10 against rev-vdW-DF2": {"on_each_member's_sign": {"agree": 4, "disagree": 0}, "on_each_pair's_order": {"agree": 6, "disagree": 0}, "mean_difference": -0.152, "mean_absolute_difference_as_percent_of_the_mean_size": 7.4, "mean_absolute_difference_in_changes_between_members_as_percent_of_their_mean_size": 5.6}, "optB88-vdW against rev-vdW-DF2": {"on_each_member's_sign": {"agree": 4, "disagree": 0}, "on_each_pair's_order": {"agree": 5, "disagree": 0, "too_close_to_tell": 1}, "mean_difference": -0.263, "mean_absolute_difference_as_percent_of_the_mean_size": 14.3, "mean_absolute_difference_in_changes_between_members_as_percent_of_their_mean_size": 55.7}, "BEEF-vdW against rev-vdW-DF2": {"on_each_member's_sign": {"agree": 4, "disagree": 0}, "on_each_pair's_order": {"agree": 5, "disagree": 0, "too_close_to_tell": 1}, "mean_difference": 0.648, "mean_absolute_difference_as_percent_of_the_mean_size": 31.5, "mean_absolute_difference_in_changes_between_members_as_percent_of_their_mean_size": 27.0}}}, {"quantity": "the change of work function, in eV", "methods_and_checks": ["Plane-wave PAW DFT in VASP 6.6.1, at 0 K with no vibrations. rev-vdW-DF2 relaxed the structures, and r²SCAN+rVV10, optB88-vdW and BEEF-vdW are single points on those. These calculations missed our marks against measured monolayers, as their changes of work function are off by 69 to 87%, mostly too negative, and their energies are unchecked. A second, harder search of 55 random layers found a packing over 0.1 eV lower for 3 of them, by up to 0.3 eV (16%). It moved their changes of work function, which depend strongly on the packing, by about 0.14 eV (12%) on average, and by up to 1.6 eV."], "members": [{"member": "R = butyl", "rev-vdW-DF2": -2.76, "r²SCAN+rVV10": -2.79, "optB88-vdW": -2.75, "BEEF-vdW": -2.7}, {"member": "R = phenyl", "note": "Not every molecule has a bond to the face, going by distances. A ring has leant over, and binds the metal through its own carbons, so its values are unlike an upright layer's, which in BEEF-vdW is often the lower.", "rev-vdW-DF2": -1.56, "r²SCAN+rVV10": -1.55, "optB88-vdW": -1.54, "BEEF-vdW": -1.43}, {"member": "R = dodecyl", "rev-vdW-DF2": -2.87, "r²SCAN+rVV10": -2.91, "optB88-vdW": -2.86, "BEEF-vdW": -2.8}, {"member": "R = octadecyl", "rev-vdW-DF2": -2.75, "r²SCAN+rVV10": -2.78, "optB88-vdW": -2.74, "BEEF-vdW": -2.69}], "agreement": {"margin": 0.3, "all methods": {"on_each_member's_sign": {"agree": 4, "disagree": 0}, "on_each_pair's_order": {"agree": 3, "disagree": 0, "too_close_to_tell": 3}}, "r²SCAN+rVV10 against rev-vdW-DF2": {"on_each_member's_sign": {"agree": 4, "disagree": 0}, "on_each_pair's_order": {"agree": 3, "disagree": 0, "too_close_to_tell": 3}, "mean_difference": -0.0225, "mean_absolute_difference_as_percent_of_the_mean_size": 1.1, "mean_absolute_difference_in_changes_between_members_as_percent_of_their_mean_size": 3.8}, "optB88-vdW against rev-vdW-DF2": {"on_each_member's_sign": {"agree": 4, "disagree": 0}, "on_each_pair's_order": {"agree": 3, "disagree": 0, "too_close_to_tell": 3}, "mean_difference": 0.0125, "mean_absolute_difference_as_percent_of_the_mean_size": 0.5, "mean_absolute_difference_in_changes_between_members_as_percent_of_their_mean_size": 0.8}, "BEEF-vdW against rev-vdW-DF2": {"on_each_member's_sign": {"agree": 4, "disagree": 0}, "on_each_pair's_order": {"agree": 3, "disagree": 0, "too_close_to_tell": 3}, "mean_difference": 0.08, "mean_absolute_difference_as_percent_of_the_mean_size": 3.2, "mean_absolute_difference_in_changes_between_members_as_percent_of_their_mean_size": 5.6}}}]}